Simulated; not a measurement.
{"material": "Cmcm SnSe(010) on R-3m KLaS₂(10-14)", "family": "junctions of semiconductors and insulators", "design": {"substrate": "KLaS2", "film": "SnSe Cmcm", "fit": 1}, "method": "One abrupt interface between two stoichiometric slabs in vacuum, at 0 K, with the film strained to the substrate. Indices are on the axes of each space group's standard setting. Each crystal was relaxed beforehand in r²SCAN+rVV10 in VASP. The learned potential PET-MAD ranked its faces and endings, and with D3 chose the arrangement, and but for magnetic metals and some other magnets set the film's thinning and inner displacements and each slab's far face, which DFT holds as they are. r²SCAN+rVV10 in our DFT code (PAW, 480 eV, dipole correction) relaxed up to 6 Å on each side of the interface, and the same atoms of each slab alone, for up to three pairs of endings. The values are those of the pair with the highest work of separation less the cost of its two cuts, which is the potential's less what the bare slabs gain in DFT. Band edges are those of the unstrained bulk crystals in HSE06, plus any spin–orbit shift from r²SCAN in VASP, lined up by the atoms' potentials in each slab's middle, and followed to the interface along any field there.", "check_against_measurements": {"summary": "The valence offsets were compared with published measurements on 103 pairs, whatever face was measured, and the conduction offsets on 40, many of them derived from measured gaps. They were 0.91 and 0.93 eV off (root mean square). Half of the valence offsets were within 0.38 eV, but 19 missed by over 1 eV, and the worst by 3.9 eV. Sorted afterwards, those with a face that is said to be made neutral by a partly filled plane, or with a warning of a field, did no better than predicting no change, and those with a gap of over 6 eV were about 1.2 eV off. The work and the dipole are unchecked. About a fifth of the library was added after this comparison: most of its magnets, ordered alloys and semimetals, every crystal of over 24 atoms, and those with Pr, Nd or a noble gas.", "properties": {"valence offset": {"bar": "missed, with a mean error in a change of 0.92 eV, against a bar of 0.35 and 1.76 for predicting no change", "least_change_taken_as_resolved": "0.95 eV"}, "conduction offset": {"bar": "missed, with a mean error in a change of 0.70 eV, against a bar of 0.35 and 1.42 for predicting no change", "least_change_taken_as_resolved": "0.95 eV"}}}, "known_limit": "Our DFT code often warns that a k-mesh, which is shifted off Γ, lacks the crystal's symmetry. For 107 bulk crystals with that warning, the HSE06 gaps were within 0.1 eV of VASP's. Its effect on the slabs is untested.", "warnings": ["Nothing tests how far the two crystals would react in time, or whether this interface could be grown. Other faces, endings or oxygen contents can give very different values."], "caution": "Some of these results are doubtful; see the notes after them.", "substrate": {"formula": "KLaS2", "space_group": "R-3m", "lattice_lengths_A": [4.272, 4.272, 21.785], "face": "(10-14)", "cells_in_the_ending": 1, "outer_planes_before_relaxing": "KLaS, S at 0.3 Å", "on_the_relaxed_bare_face": "each element's outermost atom lies at a depth of 0.0 Å for S, 0.0 Å for K and 0.2 Å for La", "hse06_gap_eV": 3.45, "r2scan_rvv10_gap_without_spin_orbit_coupling_eV": 2.95, "spin_orbit_coupling_included": true, "bare_ionisation_energy_eV": 5.39, "bare_electron_affinity_eV": 1.94}, "film": {"formula": "SnSe", "space_group": "Cmcm", "lattice_lengths_A": [4.255, 11.738, 4.228], "face": "(010)", "cells_in_the_ending": 1, "outer_planes_before_relaxing": "SnSe, SnSe at 2.8 Å", "on_the_relaxed_bare_face": "each element's outermost atom lies at a depth of 0.0 Å for Sn and 0.2 Å for Se", "note": "The lattice lengths are the unstrained crystal's, and the bare levels the strained film's.", "hse06_gap_eV": 0.49, "r2scan_rvv10_gap_without_spin_orbit_coupling_eV": 0.32, "spin_orbit_coupling_included": true, "bare_ionisation_energy_eV": 4.52, "bare_electron_affinity_eV": 4.03}, "fit": "2 cells of SnSe(010) on 1 of KLaS₂(10-14), with [001] along [1-210], in 37.5 Å² and 56 atoms; the film is strained by +3.1% and +1.0% in the plane and −0.7% along its normal", "values": {"valence_offset_eV": 1.86, "conduction_offset_eV": -1.09, "work_of_separation_J_per_m2": 0.53, "shortest_distance_across_A": 2.93, "interface_dipole_eV": 0.99, "alignment": "straddling (type I), with the lower conduction edge in SnSe and the higher valence edge in SnSe"}, "standard_errors": {}, "definitions": {"valence_offset_eV": "The film's valence edge less the substrate's.", "conduction_offset_eV": "The film's conduction edge less the substrate's.", "work_of_separation_J_per_m2": "The energy to part the interface into two relaxed slabs, with the film still strained.", "shortest_distance_across_A": "The shortest distance between an atom of the substrate and one of the film.", "interface_dipole_eV": "How far joining raises the film's levels against the substrate's, from where a common vacuum level puts them."}, "search": ["the learned potential PET-MAD, with D3's dispersion, relaxed 32 placings, and has a work of separation of 0.55 J/m² for this one", "KLaS₂ ends, before relaxing and in one cell of its face, in KLaS, S at 0.3 Å", "SnSe ends, before relaxing and in one cell of its face, in SnSe, SnSe at 2.8 Å"], "other_endings": [], "bonding": "shortest distance across 2.93 Å (Sn–S, the film's atom first); contacts within 1.17 times their covalent radii and 0.7 Å of both atoms' shortest: Se–La 2.7 per nm² at 3.23 Å, Se–K 2.7 per nm² at 3.34 Å", "structure": {"cell_A": [[4.272, 0.0, 0.0], [0.0, 8.779, 0.0], [0.0, 0.0, 53.76]], "symbols": "S K La S S K La S S K La S S K La S S K La S S K La S Sn Se Se Sn Sn Se Se Sn Sn Se Se Sn Sn Se Se Sn Sn Se Se Sn Sn Se Se Sn Sn Se Se Sn Sn Se Se Sn", "substrate_atoms": 24, "positions_from_the_learned_potential_A": [[0.0, 0.87, 7.38], [2.14, 7.2, 7.43], [2.14, 2.69, 7.62], [4.27, 4.71, 7.66], [2.13, 2.88, 10.42], [4.27, 0.46, 10.54], [4.27, 4.88, 10.52], [2.13, 6.84, 10.68], [0.0, 4.97, 13.43], [2.14, 2.54, 13.59], [2.14, 6.93, 13.59], [0.0, 0.12, 13.75], [2.14, 7.05, 16.49], [0.0, 4.62, 16.65], [0.0, 0.23, 16.65], [2.14, 2.2, 16.81], [0.0, 0.34, 19.55], [2.14, 6.69, 19.69], [2.14, 2.31, 19.71], [0.0, 4.28, 19.87], [2.14, 2.44, 22.57], [0.0, 8.77, 22.77], [0.01, 4.43, 22.77], [2.14, 6.31, 22.82], [0.01, 6.91, 46.38], [2.15, 5.06, 46.12], [0.0, 7.24, 43.68], [2.14, 4.69, 43.44], [0.02, 5.21, 40.47], [2.16, 7.41, 40.27], [0.02, 5.21, 37.78], [2.16, 7.4, 37.58], [0.02, 7.41, 34.64], [2.16, 5.21, 34.44], [0.02, 7.4, 31.95], [2.16, 5.21, 31.75], [0.03, 4.51, 28.77], [2.17, 2.69, 28.62], [0.04, 4.91, 25.94], [2.17, 6.82, 25.74], [0.01, 2.52, 46.38], [2.15, 0.68, 46.12], [0.0, 2.85, 43.68], [2.14, 0.3, 43.44], [0.02, 0.82, 40.47], [2.16, 3.02, 40.27], [0.02, 0.82, 37.78], [2.16, 3.01, 37.58], [0.02, 3.02, 34.64], [2.16, 0.82, 34.44], [0.02, 3.01, 31.95], [2.16, 0.82, 31.75], [0.04, 0.04, 28.8], [2.18, 7.03, 28.59], [0.04, 0.5, 26.03], [2.17, 2.38, 25.91]], "relaxed_positions_A": [[0.0, 0.87, 7.38], [2.14, 7.2, 7.43], [2.14, 2.69, 7.62], [4.27, 4.71, 7.66], [2.13, 2.88, 10.42], [4.27, 0.46, 10.54], [4.27, 4.88, 10.52], [2.13, 6.84, 10.68], [0.0, 4.97, 13.43], [2.14, 2.54, 13.59], [2.14, 6.93, 13.59], [0.0, 0.12, 13.75], [2.14, 7.05, 16.49], [0.0, 4.62, 16.65], [0.0, 0.23, 16.65], [2.14, 2.2, 16.81], [0.0, 0.33, 19.55], [2.14, 6.69, 19.7], [2.14, 2.29, 19.71], [0.0, 4.27, 19.9], [2.14, 2.39, 22.59], [0.01, 8.74, 22.78], [0.01, 4.37, 22.77], [2.14, 6.28, 22.86], [0.02, 6.77, 46.36], [2.16, 4.93, 46.1], [0.01, 7.1, 43.66], [2.15, 4.55, 43.41], [0.03, 5.07, 40.45], [2.17, 7.27, 40.25], [0.03, 5.07, 37.76], [2.17, 7.26, 37.56], [0.03, 7.27, 34.62], [2.17, 5.07, 34.42], [0.03, 7.26, 31.93], [2.17, 5.07, 31.73], [0.03, 4.6, 28.75], [2.17, 2.75, 28.64], [0.03, 4.96, 25.95], [2.16, 6.85, 25.74], [0.02, 2.38, 46.36], [2.16, 0.54, 46.1], [0.01, 2.71, 43.66], [2.15, 0.16, 43.41], [0.03, 0.68, 40.45], [2.17, 2.88, 40.25], [0.03, 0.68, 37.76], [2.17, 2.87, 37.56], [0.03, 2.88, 34.62], [2.17, 0.68, 34.42], [0.03, 2.88, 31.93], [2.17, 0.68, 31.73], [0.03, 0.1, 28.8], [2.17, 7.07, 28.61], [0.03, 0.56, 26.06], [2.17, 2.43, 25.94]], "largest_force_eV_per_A": 0.043}, "notes_on_the_results": {"warnings": ["In the joined cell, through much of the slab of SnSe, some distances between neighbours have changed by about 0.3 Å beyond any strain, so it may no longer have the structure that is named."]}, "run_times": ["structure search with the learned potential PET-MAD and D3 (56 atoms): 79 s on 16 vCPUs (AMD EPYC).", "r²SCAN+rVV10 potentials and edges of a bulk crystal in our DFT code, 2 runs (4 atoms): 6 to 7 s each on 16 vCPUs (AMD EPYC).", "HSE06 band edges of a bulk crystal in our DFT code, 2 runs (4 atoms): 8 to 9 s each on 16 vCPUs (AMD EPYC).", "r²SCAN+rVV10 relaxation of a slab in our DFT code, 3 runs (24 to 56 atoms): 31 to 160 s each on 16 vCPUs (Intel Xeon).", "r²SCAN+rVV10 single point of a slab in our DFT code, 3 runs (24 to 56 atoms): 30 to 132 s each on 16 vCPUs (Intel Xeon)."]}